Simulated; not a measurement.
{"formula": "Rb2Mg3S4", "space_group": "Ibam", "property": "band gap", "method": {"name": "HSE06, without phonons or spin–orbit coupling, but for the values that name the coupling", "program": "dft", "known_error": "In our tests on crystals other than halides to which it gave 4 to 6 eV, HSE06 missed 14 measured band gaps by 0.4 eV on average, nearly always too narrow, and 28 edges of absorption by as much, either way."}, "notes": ["Coordinates of k are in the reciprocal axes of the conventional cell."], "structure": {"cell": {"a": 5.999, "b": 11.263, "c": 13.771}, "sites": [["Rb", "8j", 0.2365, 0.381, 0], ["Mg", "4a", 0, 0, 0.25], ["Mg", "8g", 0, 0.2768, 0.25], ["S", "16k", 0.2172, 0.1347, 0.1481]], "relaxed_in": "r²SCAN+rVV10", "starting_structure": "a guess, made by putting other elements into another crystal's structure, and relaxing or resizing it with learned potentials"}, "values": {"band_gap_eV": 4.31, "gap_type": "indirect", "valence_top_at": "zone-boundary point k = (0, 0, 1)", "conduction_bottom_at": "Γ", "least_direct_gap_eV": 4.42, "least_direct_gap_at": "Γ", "band_gap_with_spin_orbit_eV": 4.31}, "ground_state": {"method": "r²SCAN+rVV10", "program": "dft", "energy_above_hull_meV_per_atom": 0, "band_gap_eV": 3.84, "magnetic_order": "none"}, "notes_on_the_results": {"notes": ["Spin–orbit coupling doesn't change the gap in r²SCAN on this structure, and so is taken not to change HSE06's."]}, "run_times": {"this_property": ["HSE06 single point with band energies (18 atoms, 16 k-points, bands at 5 k-points): 22 s on 16 vCPUs (AMD EPYC).", "r²SCAN single point (18 atoms, 24 k-points): 10 s on 4 vCPUs (AMD EPYC).", "r²SCAN single point (18 atoms, 128 k-points): 7 s on 16 vCPUs (AMD EPYC).", "r²SCAN single point with band energies, 2 runs (18 atoms, 24 k-points): 7 s (bands at 24 k-points) and 9 s (bands at 58 k-points) on 16 vCPUs (AMD EPYC).", "r²SCAN single point with band energies (18 atoms, 24 k-points, bands at 11 k-points): 11 s on 4 vCPUs (AMD EPYC).", "r²SCAN+SOC single point with band energies (18 atoms, 24 k-points, with a search for the band edges over many further k-points): 17 s on 16 vCPUs (AMD EPYC).", "Together these used 18 vCPU-minutes.", "Of these, the runs added for a study of the band edges with spin–orbit coupling (methods run: r²SCAN, r²SCAN+SOC) used 12 vCPU-minutes.", "A calculation may also rest on runs that weren't added for it."]}}